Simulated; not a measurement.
{"formula": "SrSn4(PO4)6", "space_group": "R-3", "property": "Raman spectrum", "method": {"name": "harmonic modes at Γ, from force constants, Born charges and Raman tensors by perturbation theory in r²SCAN, with Placzek's formula for a powder's areas at 532 nm and 300 K, off resonance", "program": "The DFT code, with our own scripts for the modes, their symmetries and their areas", "known_error": "In our tests on 40 insulators, half of 110 measured Raman lines were met within 1.4%, and nine in ten within 7%; the line of largest area was the one that is measured strongest in 8 of 10 crystals (whose spectra we took from memory), and no efficiency was set against a measured one."}, "notes": ["Strongest means of largest area. Widths aren't calculated, and a narrow line may stand taller.", "Only a few kinds of bond are examined in naming a mode's motion, so it may also stretch others.", "The values leave out spin–orbit coupling.", "The remaining notes are on the crystal's structure and ground state.", "The gap in r²SCAN is typically 20 to 30% too narrow, by our tests."], "values": {"lines_allowed_by_symmetry": 34, "strongest_line_cm-1": 449, "strongest_line_percent_of_area": 32, "strongest_line_efficiency_1e-9_per_cm_per_sr": 81, "total_efficiency_1e-9_per_cm_per_sr": 250, "lines": [{"frequency_cm-1": 84, "symmetry": "Eg", "area_percent_of_strongest": 7, "kinetic_energy_and_motion": "O 78%, Sn 16%; turns PO₄ groups"}, {"frequency_cm-1": 111, "symmetry": "Ag", "area_percent_of_strongest": 1, "kinetic_energy_and_motion": "Sn 54%, O 43%"}, {"frequency_cm-1": 125, "symmetry": "Eg", "area_percent_of_strongest": 1, "kinetic_energy_and_motion": "O 54%, Sn 30%, P 16%"}, {"frequency_cm-1": 138, "symmetry": "Eg", "area_percent_of_strongest": "<1", "kinetic_energy_and_motion": "O 50%, Sn 39%"}, {"frequency_cm-1": 158, "symmetry": "Ag", "area_percent_of_strongest": 3, "kinetic_energy_and_motion": "O 56%, Sn 29%, P 15%"}, {"frequency_cm-1": 167, "symmetry": "Eg", "area_percent_of_strongest": "<1", "kinetic_energy_and_motion": "Sn 47%, O 43%"}, {"frequency_cm-1": 181, "symmetry": "Ag", "area_percent_of_strongest": 3, "kinetic_energy_and_motion": "O 44%, Sn 36%, P 20%"}, {"frequency_cm-1": 198, "symmetry": "Ag", "area_percent_of_strongest": 27, "kinetic_energy_and_motion": "O 70%, Sn 23%"}, {"frequency_cm-1": 216, "symmetry": "Eg", "area_percent_of_strongest": 2, "kinetic_energy_and_motion": "O 82%, P 17%; shifts PO₄ groups"}, {"frequency_cm-1": 229, "symmetry": "Ag", "area_percent_of_strongest": 49, "kinetic_energy_and_motion": "O 89%; turns PO₄ groups"}, {"frequency_cm-1": 248, "symmetry": "Ag", "area_percent_of_strongest": 41, "kinetic_energy_and_motion": "O 73%, Sn 18%"}, {"frequency_cm-1": 288, "symmetry": "Eg", "area_percent_of_strongest": 3, "kinetic_energy_and_motion": "O 80%, Sn 17%; turns PO₄ groups"}, {"frequency_cm-1": 299, "symmetry": "Eg", "area_percent_of_strongest": "<1", "kinetic_energy_and_motion": "O 69%, Sn 17%"}, {"frequency_cm-1": 321, "symmetry": "Ag", "area_percent_of_strongest": 1, "kinetic_energy_and_motion": "O 67%, Sn 23%"}, {"frequency_cm-1": 368, "symmetry": "Eg", "area_percent_of_strongest": "<1", "kinetic_energy_and_motion": "O 73%, Sn 16%"}, {"frequency_cm-1": 378, "symmetry": "Ag", "area_percent_of_strongest": 7, "kinetic_energy_and_motion": "O 81%, P 17%; shifts PO₄ groups"}, {"frequency_cm-1": 410, "symmetry": "Eg", "area_percent_of_strongest": 2, "kinetic_energy_and_motion": "O 92%; bends PO₄ groups"}, {"frequency_cm-1": 427, "symmetry": "Ag", "area_percent_of_strongest": "<1", "kinetic_energy_and_motion": "O 91%; bends PO₄ groups"}, {"frequency_cm-1": 449, "symmetry": "Ag", "area_percent_of_strongest": 100, "kinetic_energy_and_motion": "O 97%; bends PO₄ groups"}, {"frequency_cm-1": 455, "symmetry": "Eg", "area_percent_of_strongest": 1, "kinetic_energy_and_motion": "O 95%; bends PO₄ groups"}, {"frequency_cm-1": 541, "symmetry": "Eg", "area_percent_of_strongest": "<1", "kinetic_energy_and_motion": "O 66%, P 32%; bends PO₄ groups"}, {"frequency_cm-1": 561, "symmetry": "Ag", "area_percent_of_strongest": 8, "kinetic_energy_and_motion": "O 66%, P 33%; bends PO₄ groups"}, {"frequency_cm-1": 589, "symmetry": "Ag", "area_percent_of_strongest": "<1", "kinetic_energy_and_motion": "O 62%, P 32%; bends PO₄ groups"}, {"frequency_cm-1": 596, "symmetry": "Eg", "area_percent_of_strongest": "<1", "kinetic_energy_and_motion": "O 66%, P 29%; bends PO₄ groups"}, {"frequency_cm-1": 633, "symmetry": "Eg", "area_percent_of_strongest": 5, "kinetic_energy_and_motion": "O 66%, P 32%; bends PO₄ groups"}, {"frequency_cm-1": 664, "symmetry": "Ag", "area_percent_of_strongest": "<1", "kinetic_energy_and_motion": "O 69%, P 25%; bends PO₄ groups"}, {"frequency_cm-1": 975, "symmetry": "Eg", "area_percent_of_strongest": 8, "kinetic_energy_and_motion": "O 63%, P 37%; stretches P–O antisymmetrically"}, {"frequency_cm-1": 1011, "symmetry": "Eg", "area_percent_of_strongest": 10, "kinetic_energy_and_motion": "O 81%, P 18%; stretches P–O"}, {"frequency_cm-1": 1026, "symmetry": "Ag", "area_percent_of_strongest": "<1", "kinetic_energy_and_motion": "O 82%, P 18%; stretches P–O"}, {"frequency_cm-1": 1050, "symmetry": "Ag", "area_percent_of_strongest": 4, "kinetic_energy_and_motion": "O 68%, P 32%; stretches P–O antisymmetrically"}, {"frequency_cm-1": 1084, "symmetry": "Eg", "area_percent_of_strongest": 14, "kinetic_energy_and_motion": "O 79%, P 21%; stretches P–O"}, {"frequency_cm-1": 1103, "symmetry": "Eg", "area_percent_of_strongest": 8, "kinetic_energy_and_motion": "O 63%, P 37%; stretches P–O antisymmetrically"}, {"frequency_cm-1": 1116, "symmetry": "Ag", "area_percent_of_strongest": 1, "kinetic_energy_and_motion": "O 76%, P 24%; stretches P–O antisymmetrically"}, {"frequency_cm-1": 1220, "symmetry": "Ag", "area_percent_of_strongest": 2, "kinetic_energy_and_motion": "O 64%, P 36%; stretches P–O antisymmetrically"}], "optical_modes_by_where_symmetry_allows_them": {"Raman": "17Ag + 17Eg", "infrared": "17Au + 17Eu"}, "mean_electronic_permittivity": 2.75}, "structure": {"cell": {"a": 8.338, "c": 23.307}, "sites": [["Sr", "3a", 0, 0, 0], ["Sn", "6c", 0, 0, 0.1481], ["Sn", "6c", 0, 0, 0.3493], ["P", "18f", 0.0011, 0.2901, 0.7488], ["O", "18f", 0.009, 0.8023, 0.194], ["O", "18f", 0.0349, 0.2001, 0.0889], ["O", "18f", 0.0846, 0.2255, 0.3994], ["O", "18f", 0.0895, 0.2326, 0.7007]], "relaxed_in": "r²SCAN", "starting_structure": "a guess, made by putting other elements into another crystal's structure, and relaxing or resizing it with learned potentials"}, "ground_state": {"method": "r²SCAN", "program": "dft", "energy_above_hull_meV_per_atom": 0, "magnetic_order": "none"}, "notes_on_the_results": {"notes": ["In the vibration at 449 cm⁻¹, with the largest move of an atom taken as 0.1 Å, the first-order changes of length include 0.00 to +0.02 Å for P–O (1.52 to 1.55 Å long, and changing most at 1.54), +0.01 to +0.05 Å for Sn–O (2.00 to 2.07 Å long, and changing most at 2.02) and −0.05 Å for Sr–O (2.58 Å long).", "For the three strongest lines, the sites with at least 15% of the kinetic energy are: O4 (39%) and O3 (37%) in the Ag line at 449 cm⁻¹; O1 (56%) and O4 (19%) in the Ag line at 229 cm⁻¹; O3 (39%) and O2 (25%) in the Ag line at 248 cm⁻¹. An element's sites are numbered in the structure's order.", "A separate calculation of its harmonic spectrum, by frozen waves, found no imaginary mode at its own wavevectors."]}, "run_times": {"this_property": ["r²SCAN DFPT Γ-point phonons, permittivity and Born charges with their ground state (35 atoms, 25 k-points, further k-points of its own for the field's response): 1.9 min on 16 vCPUs (Intel Xeon).", "r²SCAN DFPT Raman tensors and χ⁽²⁾ with their ground state (35 atoms, 2×2×2 k-mesh, 3×3×3 k-mesh for the density and further k-points of its own for the field's response): 87 s on 16 vCPUs (Intel Xeon).", "Together these used 54 vCPU-minutes."]}}